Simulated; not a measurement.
{"material": "Pm-3n Nb₃Te(111) on Fm-3m HfO₂(111)", "family": "metals on semiconductors and insulators", "design": {"substrate": "HfO2 Fm-3m", "film": "Nb3Te", "fit": 1}, "method": "One abrupt interface between two stoichiometric slabs in vacuum, at 0 K, with the film strained to the substrate. Indices are on the axes of each space group's standard setting. Each crystal was relaxed beforehand in r²SCAN+rVV10 in VASP. The learned potential PET-MAD ranked its faces and endings, and with D3 chose the arrangement, and but for magnetic metals and some other magnets set the film's thinning and inner displacements and each slab's far face, which DFT holds as they are. r²SCAN+rVV10 in our DFT code (PAW, 480 eV, dipole correction) relaxed up to 6 Å on each side of the interface, and the same atoms of each slab alone, for up to three pairs of endings. The values are those of the pair with the highest work of separation less the cost of its two cuts, which is the potential's less what the bare slabs gain in DFT. Band edges are those of the unstrained bulk crystals in HSE06, plus any spin–orbit shift from r²SCAN in VASP, lined up by the atoms' potentials in each slab's middle, and followed to the interface along any field there.", "check_against_measurements": {"summary": "The barriers were compared with published measurements on 249 pairs, whatever face was measured and with a pair's two barriers related by its measured gap, and were 0.45 eV off for electrons and 0.53 for holes (root mean square), with the largest misses on wide gaps. Their differences between two substrates under one metal beat predicting none, though for electrons only narrowly without the gaps of over 5 eV, but those between two metals on one substrate didn't: they were 0.44 eV off against 0.38, though 70% of those measured at 0.2 eV or more had the right sign. The works were compared with those of 62 pairs, mostly from liquid drops on ceramics or glass and then raised by 28% (the median by which the solid metals' calculated surface energies exceed their liquids' measured surface tensions), and were 0.76 J/m² too high on average, most of all on nitrides, SiC and diamond, and their differences were worse than predicting none (1.04 against 0.54 J/m²). The dipole is unchecked. Where two metals' barriers were calculated to differ by 0.65 eV or more, the measured difference was typically a third of that, so a ranking of metals is the calculation's, and may not hold in real contacts. The 25 electron barriers that were calculated at 0.6 eV or less, with 1.5 eV or more for holes, were 0.5 eV too low on average. About a fifth of the library was added after this comparison: most of its magnets, ordered alloys and semimetals, every crystal of over 24 atoms, and those with Pr, Nd or a noble gas. Eleven electron barriers with those metals, seven of them Cr's, were then 0.77 eV off, or 0.43 without Cr on BN, which was 2.2 eV too low. Three more were stopped unfinished.", "properties": {"electron barrier": {"bar": "missed, with an error in a change of substrate of 0.63 eV, against a bar of 0.40 and 1.31 for predicting no change", "least_change_taken_as_resolved": "0.65 eV"}, "hole barrier": {"bar": "missed, with an error in a change of substrate of 0.80 eV, against a bar of 0.40 and 1.71 for predicting no change", "least_change_taken_as_resolved": "0.8 eV"}}, "failed": {"a barrier's change between two metals on one substrate": "an error of 0.44 eV, against a bar of 0.40 and 0.38 for predicting no change", "work of separation": "an error in a change of 1.04 J/m², against a bar of 0.45 and 0.54 for predicting no change"}}, "known_limit": "Against measurements of liquid metals on crystals with a gap, this method's works of separation did worse than predicting no change. They are those of ideal, clean faces, and can be many times the measured ones, above all on diamond, SiC and nitrides. Our DFT code often warns that a k-mesh, which is shifted off Γ, lacks the crystal's symmetry. For 107 bulk crystals with that warning, the HSE06 gaps were within 0.1 eV of VASP's. Its effect on the slabs is untested.", "warnings": ["Nothing tests how far the two crystals would react in time, or whether this interface could be grown. Other faces, endings or oxygen contents can give very different values."], "substrate": {"formula": "HfO2", "space_group": "Fm-3m", "lattice_lengths_A": [5.038, 5.038, 5.038], "face": "(111)", "cells_in_the_ending": 1, "outer_planes_before_relaxing": "O, Hf at 0.7 Å, O at 1.5 Å, O at 2.9 Å", "on_the_relaxed_bare_face": "each element's outermost atom lies at a depth of 0.0 Å for O and 0.8 Å for Hf", "hse06_gap_eV": 5.43, "r2scan_rvv10_gap_without_spin_orbit_coupling_eV": 4.29, "spin_orbit_coupling_included": true, "bare_ionisation_energy_eV": 7.87, "bare_electron_affinity_eV": 2.43}, "film": {"formula": "Nb3Te", "space_group": "Pm-3n", "lattice_lengths_A": [5.254, 5.254, 5.254], "face": "(111)", "cells_in_the_ending": 1, "outer_planes_before_relaxing": "Nb₃, Te at 0.8 Å, Nb₃ at 1.5 Å, Te at 2.3 Å", "on_the_relaxed_bare_face": "each element's outermost atom lies at a depth of 0.0 Å for Nb and 0.6 Å for Te", "note": "The lattice lengths are the unstrained crystal's, and the bare levels the strained film's.", "bare_work_function_eV": 3.74}, "fit": "1 cell of Nb₃Te(111) on 4 of HfO₂(111), with [01-1] along [10-1], in 44.0 Å² and 116 atoms; the film is strained by −4.1% and −4.1% in the plane and +3.5% along its normal", "values": {"electron_barrier_eV": 1.21, "hole_barrier_eV": 4.22, "work_of_separation_J_per_m2": 2.07, "shortest_distance_across_A": 2.11, "interface_dipole_eV": 0.09}, "standard_errors": {}, "definitions": {"electron_barrier_eV": "The substrate's conduction edge less the Fermi level.", "hole_barrier_eV": "The Fermi level less the substrate's valence edge.", "work_of_separation_J_per_m2": "The energy to part the interface into two relaxed slabs, with the film still strained.", "shortest_distance_across_A": "The shortest distance between an atom of the substrate and one of the film.", "interface_dipole_eV": "How far joining raises the film's levels against the substrate's, from where a common vacuum level puts them."}, "search": ["the learned potential PET-MAD, with D3's dispersion, relaxed 32 placings of 2 pairs of endings, and has a work of separation of 2.19 J/m² for this one", "HfO₂ ends, before relaxing and in one cell of its face, in O, Hf at 0.7 Å, O at 1.5 Å, O at 2.9 Å", "Nb₃Te ends, before relaxing and in one cell of its face, in Nb₃, Te at 0.8 Å, Nb₃ at 1.5 Å, Te at 2.3 Å"], "other_endings": ["in the same DFT with Nb₃Te ending in Te, Nb₃ at 0.8 Å, Te at 1.5 Å, Nb₃ at 2.3 Å, which ranks 0.96 J/m² behind: electron barrier 1.35 eV, hole barrier 4.08 eV, dipole +0.23 eV and work of separation 1.14 J/m², with a bare work function of 4.02 eV for Nb₃Te and Nb–O nearest across (its joined cell's furthest atom, of O, moved 1.24 Å; less sure, for a rearranged joined cell)"], "bonding": "shortest distance across 2.11 Å (Nb–O, the film's atom first); contacts within 1.17 times their covalent radii and 0.7 Å of both atoms' shortest: Nb–O 6.8 per nm² at 2.11 Å", "structure": {"cell_A": [[7.125, 0.0, 0.0], [-3.562, 6.17, 0.0], [0.0, 0.0, 46.08]], "symbols": "O Hf O O Hf O O Hf O O Hf O O Hf O O Hf O O Hf O O Hf O O Hf O O Hf O O Hf O O Hf O O Hf O O Hf O O Hf O O Hf O O Hf O O Hf O O Hf O O Hf O O Hf O O Hf O O Hf O O Hf O O Hf O O Hf O O Hf O O Hf O Te Nb Nb Nb Te Nb Nb Nb Te Nb Nb Nb Te Nb Nb Nb Te Nb Nb Nb Te Nb Nb Nb Te Nb Nb Nb Te Nb Nb Nb", "substrate_atoms": 84, "positions_from_the_learned_potential_A": [[0.0, 2.06, 6.51], [3.56, 6.16, 7.31], [1.78, 1.03, 8.04], [3.56, 6.17, 9.44], [1.78, 1.03, 10.18], [-0.0, 2.06, 10.91], [1.78, 1.03, 12.38], [0.0, 2.06, 13.11], [-0.0, 0.0, 13.83], [0.0, 2.06, 15.29], [-0.0, 0.0, 16.02], [1.78, 1.03, 16.74], [-0.0, 0.0, 18.2], [1.78, 1.03, 18.92], [0.0, 2.06, 19.65], [1.78, 0.96, 21.18], [0.0, 2.06, 21.79], [7.03, 0.06, 22.65], [0.1, 2.13, 24.12], [7.1, 0.01, 24.7], [1.67, 0.82, 25.72], [-1.78, 5.14, 6.51], [5.34, 3.08, 7.31], [0.0, 4.11, 8.04], [5.34, 3.08, 9.44], [-0.01, 4.11, 10.18], [-1.78, 5.14, 10.91], [-0.0, 4.11, 12.38], [-1.78, 5.14, 13.11], [-1.78, 3.09, 13.83], [-1.78, 5.14, 15.29], [-1.78, 3.09, 16.02], [-0.0, 4.11, 16.74], [-1.78, 3.09, 18.2], [-0.0, 4.11, 18.92], [-1.78, 5.14, 19.65], [-0.06, 4.14, 21.17], [-1.79, 5.14, 21.8], [5.33, 2.97, 22.66], [-1.78, 5.15, 23.94], [5.35, 3.06, 24.7], [-0.13, 4.3, 25.71], [3.56, 2.06, 6.51], [-0.0, 6.16, 7.31], [5.34, 1.03, 8.04], [0.0, 6.17, 9.44], [5.34, 1.03, 10.18], [3.56, 2.06, 10.91], [5.34, 1.03, 12.38], [3.56, 2.06, 13.11], [3.56, 0.0, 13.83], [3.56, 2.06, 15.29], [3.56, 0.0, 16.02], [5.34, 1.03, 16.74], [3.56, 0.0, 18.2], [5.34, 1.03, 18.92], [3.56, 2.06, 19.65], [5.35, 1.03, 21.08], [3.55, 2.06, 21.79], [3.67, 0.04, 22.65], [3.44, 2.1, 24.13], [3.58, 0.01, 24.7], [5.34, 1.03, 25.4], [1.78, 5.14, 6.51], [1.78, 3.08, 7.31], [3.56, 4.11, 8.04], [1.78, 3.08, 9.44], [3.56, 4.11, 10.18], [1.78, 5.14, 10.91], [3.56, 4.11, 12.38], [1.78, 5.14, 13.11], [1.78, 3.09, 13.83], [1.78, 5.14, 15.29], [1.78, 3.09, 16.02], [3.56, 4.11, 16.74], [1.78, 3.09, 18.2], [3.56, 4.11, 18.92], [1.78, 5.14, 19.65], [3.62, 4.14, 21.17], [1.78, 5.13, 21.79], [1.78, 3.09, 22.47], [1.8, 5.02, 24.14], [1.78, 3.08, 24.83], [3.79, 4.12, 25.71], [1.78, 3.08, 39.57], [3.7, 0.96, 38.61], [2.65, 5.8, 38.62], [-1.01, 2.47, 38.62], [-1.78, 5.13, 38.03], [3.56, 3.02, 37.13], [0.94, 4.64, 37.13], [0.84, 1.57, 37.13], [5.35, 1.02, 36.27], [3.6, 5.14, 35.6], [-0.91, 3.62, 35.6], [2.66, 0.48, 35.6], [1.78, 3.08, 34.8], [-0.01, 1.02, 34.01], [4.46, 2.55, 34.01], [0.9, 5.66, 34.01], [-1.78, 5.13, 33.24], [0.02, 3.08, 32.46], [2.66, 1.55, 32.46], [2.67, 4.6, 32.46], [5.35, 1.02, 31.68], [-0.0, 5.15, 30.91], [0.88, 0.49, 30.91], [4.47, 3.59, 30.91], [1.78, 3.08, 30.12], [3.64, 1.11, 29.33], [2.56, 5.67, 29.33], [-0.85, 2.46, 29.32], [-1.78, 5.14, 28.69], [3.29, 3.52, 27.64], [0.65, 4.16, 27.63], [1.41, 1.56, 27.64]], "relaxed_positions_A": [[0.0, 2.06, 6.51], [3.56, 6.16, 7.31], [1.78, 1.03, 8.04], [3.56, 6.17, 9.44], [1.78, 1.03, 10.18], [-0.0, 2.06, 10.91], [1.78, 1.03, 12.38], [0.0, 2.06, 13.11], [0.0, 0.0, 13.83], [0.0, 2.06, 15.29], [0.0, 0.0, 16.02], [1.78, 1.03, 16.74], [0.0, 0.0, 18.2], [1.78, 1.03, 18.92], [0.0, 2.06, 19.65], [1.78, 0.92, 21.16], [0.01, 2.07, 21.85], [7.0, 0.08, 22.67], [0.17, 2.19, 24.08], [7.08, -0.05, 24.74], [1.66, 0.79, 25.69], [-1.78, 5.14, 6.51], [5.34, 3.08, 7.31], [0.0, 4.11, 8.04], [5.34, 3.08, 9.44], [-0.01, 4.11, 10.18], [-1.78, 5.14, 10.91], [0.0, 4.11, 12.38], [-1.78, 5.14, 13.11], [-1.78, 3.09, 13.83], [-1.78, 5.14, 15.29], [-1.78, 3.09, 16.02], [0.0, 4.11, 16.74], [-1.78, 3.09, 18.2], [0.0, 4.11, 18.92], [-1.78, 5.14, 19.65], [-0.1, 4.17, 21.15], [-1.78, 5.14, 21.83], [5.33, 2.93, 22.68], [-1.78, 5.14, 23.91], [5.41, 3.07, 24.74], [-0.14, 4.33, 25.69], [3.56, 2.06, 6.51], [-0.0, 6.16, 7.31], [5.34, 1.03, 8.04], [0.0, 6.17, 9.44], [5.34, 1.03, 10.18], [3.56, 2.06, 10.91], [5.34, 1.03, 12.38], [3.56, 2.06, 13.11], [3.56, 0.0, 13.83], [3.56, 2.06, 15.29], [3.56, 0.0, 16.02], [5.34, 1.03, 16.74], [3.56, 0.0, 18.2], [5.34, 1.03, 18.92], [3.56, 2.06, 19.65], [5.34, 1.03, 21.04], [3.55, 2.06, 21.85], [3.7, 0.06, 22.67], [3.36, 2.13, 24.08], [3.54, 0.06, 24.74], [5.34, 1.03, 25.25], [1.78, 5.14, 6.51], [1.78, 3.08, 7.31], [3.56, 4.11, 8.04], [1.78, 3.08, 9.44], [3.56, 4.11, 10.18], [1.78, 5.14, 10.91], [3.56, 4.11, 12.38], [1.78, 5.14, 13.11], [1.78, 3.09, 13.83], [1.78, 5.14, 15.29], [1.78, 3.09, 16.02], [3.56, 4.11, 16.74], [1.78, 3.09, 18.2], [3.56, 4.11, 18.92], [1.78, 5.14, 19.65], [3.66, 4.17, 21.15], [1.79, 5.13, 21.85], [1.78, 3.09, 22.25], [1.82, 4.93, 24.09], [1.78, 3.08, 24.98], [3.82, 4.12, 25.69], [1.78, 3.08, 39.57], [3.7, 0.97, 38.61], [2.65, 5.81, 38.62], [-1.01, 2.48, 38.62], [-1.78, 5.14, 38.03], [3.56, 3.03, 37.13], [0.95, 4.65, 37.13], [0.85, 1.58, 37.13], [5.35, 1.03, 36.27], [3.6, 5.15, 35.6], [-0.91, 3.62, 35.6], [2.66, 0.48, 35.6], [1.78, 3.08, 34.8], [-0.01, 1.02, 34.01], [4.47, 2.56, 34.01], [0.9, 5.67, 34.01], [-1.78, 5.14, 33.24], [0.03, 3.09, 32.44], [2.66, 1.56, 32.44], [2.67, 4.6, 32.45], [5.35, 1.03, 31.65], [-0.01, 5.16, 30.86], [0.88, 0.49, 30.86], [4.48, 3.6, 30.87], [1.78, 3.08, 30.11], [3.64, 1.11, 29.28], [2.57, 5.67, 29.28], [-0.85, 2.47, 29.28], [-1.78, 5.14, 28.61], [3.3, 3.51, 27.64], [0.66, 4.19, 27.64], [1.39, 1.55, 27.64]], "largest_force_eV_per_A": 0.079}, "run_times": ["structure search with the learned potential PET-MAD and D3 (116 atoms): 228 s on 16 vCPUs (AMD EPYC).", "r²SCAN+rVV10 potentials and edges of a bulk crystal in our DFT code (3 atoms): 7 s on 16 vCPUs (Intel Xeon).", "HSE06 band edges of a bulk crystal in our DFT code (3 atoms): 8 s on 16 vCPUs (Intel Xeon).", "r²SCAN+rVV10 relaxation of a slab in our DFT code, 5 runs (32 to 116 atoms): 62 to 1,437 s each on 16 vCPUs (AMD EPYC, Intel Xeon).", "r²SCAN+rVV10 single point of a slab in our DFT code, 5 runs (32 to 116 atoms): 31 to 681 s each on 16 vCPUs (AMD EPYC, Intel Xeon)."]}